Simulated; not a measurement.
{"subject": "Segregation of Ti to the Σ3 (111)[1-10] symmetric tilt boundary of Ir (fcc)", "series": ["Guests at the Σ3 (111)[1-10] symmetric tilt boundary of Ir (fcc), in which the guest changes", "Ti at the grain boundaries of Ir (fcc), in which the boundary changes", "Ti at the Σ3 (111)[1-10] symmetric tilt boundary of fcc metals, in which the host changes"], "method": "Plane-wave PAW r²SCAN, at a cutoff of 570 eV, with no spin–orbit coupling, zero-point energy or entropy. The periodic cell has 144 sites and one guest for every 0.77 nm² of the boundary, 9.4 Å from its images. Its size is fixed, and its second boundary, whose atoms are held, is 13.3 Å away. The learned potential PET-MAD proposed forms at the boundary from 15 starts. r²SCAN relaxed 2 of those forms, mostly the likeliest to be lowest. The perfect crystal, in a cell of 108 sites, was searched likewise. The starts had the guest both on sites and in holes, and an atom that it replaces goes to the perfect crystal. A guest beside a vacancy wasn't tried, and a large one may lie lower there. Relaxations ran to 0.015 eV/Å, looser than the program's default, on 6 k-points with a Gaussian smearing of 0.25 eV. Each energy is a single point on 30 k-points, at a smearing of 0.15 eV, with a search for lower electronic states, extrapolated to no smearing. In those the program solves a few k-points and interpolates to the rest, which isn't its default, and the search's trials take a coarser mesh. The other cells' meshes are about as dense. The other methods are such single points on r²SCAN's lowest structures, scaled to their own volume of Ir: PBEsol (330 eV, lengths × 0.9959) and RPBE (330 eV, lengths × 1.011). Neighbours are an element's atoms up to 1.25 times as far as its nearest. A segregation energy is a form's energy less that of the guest's lowest form in the perfect crystal, so a negative one means that the boundary binds it. Whether the guest would dissolve or precipitate isn't tested.", "known_errors": "In our tests on 14 cases in metals, twice the area moved the lowest segregation energy by 0.04 eV on average (6% of the mean size, and at most 0.20 eV), and the change in the work of separation by 0.05 eV on average (5% of the mean size, and at most 0.39 eV). Harder searches on other potentials found a form over 0.05 eV lower, in the bulk or at the boundary, in none of 40 random cases, and on the faces in 1 of 40.", "lab_check": "This sort missed its lab check, of segregation energies in metals. Differences between guests' enthalpies in one metal were off by 0.43 eV, or 139% of their measured size. The median of three of our higher-energy boundaries stood for a polycrystal. Ours is the lowest site's energy at 0 K, while a measurement is made hot, and averages over many sites.", "clean_boundary": {"method": "r²SCAN", "crystal": "fcc", "sigma": 3, "disorientation_deg": 60.0, "excess_volume_A": 0.0, "work_of_separation_J_m2": 4.87, "roomiest_hole_radius_A": 1.93, "roomiest_hole_radius_in_the_bulk_A": 1.92, "repeat_in_coincidence_cells": 1, "found_by": "A search of 3,887 trials on interatomic potentials, ranked by the learned PET-MAD, varied the grains' slide, the boundary's number of atoms and its repeat, at the crystal's composition. r²SCAN relaxed the lowest candidates, and this is the lowest of those that ended soundly, or the simplest that ties with it."}, "in_the_perfect_crystal": [{"form": "in place of Ir", "r²SCAN": {"site_without_the_guest": {"neighbours": "12 Ir at a mean 2.72 Å", "Voronoi_volume_A3": 14.2}, "guest_to_neighbours_A": {"Ir": [2.7, 2.7, 2.7, 2.7, 2.7, 2.7, 2.7, 2.71, 2.71, 2.71, 2.71, 2.71]}, "guest_Voronoi_volume_A3": 14.0, "largest_move_of_the_host_A": 0.03, "guest_Bader_charge_e": 1.62}}], "at_the_boundary": [{"form": "in place of Ir, 2.2 Å from the plane", "such_places_per_nm2": 31.24, "r²SCAN": {"site_without_the_guest": {"neighbours": "12 Ir at a mean 2.72 Å", "Voronoi_volume_A3": 14.2}, "guest_to_neighbours_A": {"Ir": [2.69, 2.69, 2.69, 2.69, 2.7, 2.7, 2.7, 2.7, 2.7, 2.73, 2.73, 2.73]}, "guest_Voronoi_volume_A3": 14.0, "largest_move_of_the_host_A": 0.03, "guest_Bader_charge_e": 1.62, "segregation_energy_eV": -0.14}}, {"form": "in place of Ir, on the plane", "such_places_per_nm2": 15.62, "r²SCAN": {"site_without_the_guest": {"neighbours": "12 Ir at a mean 2.73 Å", "Voronoi_volume_A3": 14.3}, "guest_to_neighbours_A": {"Ir": [2.7, 2.7, 2.7, 2.7, 2.7, 2.7, 2.71, 2.71, 2.71, 2.71, 2.71, 2.71]}, "guest_Voronoi_volume_A3": 14.0, "largest_move_of_the_host_A": 0.03, "guest_Bader_charge_e": 1.61, "segregation_energy_eV": -0.09}}], "lowest_form": {"segregation_energy_eV": {"r²SCAN": -0.14, "PBEsol": -0.13, "RPBE": -0.12}, "agreement": "The methods agree on the sign. In r²SCAN, PBEsol and RPBE the boundary binds the guest. They span 0.02 eV, or 14% of the largest."}, "cohesion": {"method": "The cell is parted at the weakest cut that was found for the clean boundary (others may be as weak) by 13 Å of vacuum, with a dipole correction, and relaxed. The change in the work of separation is the guest's energy on the faces less that in its lowest form at the boundary (Rice and Wang's measure), so a positive one strengthens it and a negative one embrittles it. This is ideal brittle parting, with no plasticity, and it matters only as far as the guest gathers there. r²SCAN relaxed 2 of the potential's forms on the faces.", "lab_check": "This sort passed its lab check, of the sign of a guest's effect on cohesion in metals. Most of those measurements are loose, and the size of the change is unchecked.", "with_the_guest_in_its_lowest_form_on_or_just_under_either_face": {"form": "in place of Ir, 2.1 Å beneath the outermost plane of a face", "r²SCAN": {"site_without_the_guest": {"neighbours": "12 Ir at a mean 2.70 Å", "Voronoi_volume_A3": 14.0}, "guest_to_neighbours_A": {"Ir": [2.62, 2.62, 2.62, 2.69, 2.69, 2.69, 2.69, 2.69, 2.69, 2.76, 2.76, 2.76]}, "guest_Voronoi_volume_A3": 13.7, "largest_move_of_the_host_A": 0.03, "guest_Bader_charge_e": 1.63, "change_in_work_function_eV": -0.08, "segregation_energy_eV": -0.49}, "change_in_work_of_separation_eV_per_guest": {"r²SCAN": -0.35, "PBEsol": -0.29, "RPBE": -0.31}, "at_this_coverage": {"r²SCAN": {"J_m2": -0.07, "percent_of_the_clean_work": -1.5}}, "agreement": "The methods agree on the sign. In r²SCAN, PBEsol and RPBE it lowers the work of separation of the boundary. They span 0.06 eV, or 17% of the largest."}, "with_the_guest_left_where_that_cut_finds_it": "the same form"}, "structure": {"about": "The lowest form at the boundary, relaxed in r²SCAN, in Å, from the guest outwards. The boundary is normal to z.", "cell": [[8.156, -4.709, 0.0], [8.156, 4.709, 0.0], [0.0, 0.0, 26.646]], "atoms": "Ti 0.00 0.00 0.00; Ir 1.35 -2.33 -0.04; Ir 2.69 0.00 -0.04; Ir -1.35 -2.33 -0.04; Ir 1.35 2.33 -0.04; Ir -2.70 0.00 -0.04; Ir -1.35 2.33 -0.04; Ir 1.37 -0.79 2.18; Ir 0.00 1.58 2.18; Ir -1.37 -0.79 2.18; Ir 0.00 -1.56 -2.24; Ir 1.35 0.78 -2.24; Ir -1.35 0.78 -2.24; Ir -2.72 1.57 2.19; Ir 0.00 -3.14 2.19; Ir 2.72 1.57 2.19; Ir 2.71 -1.57 -2.24; Ir -2.72 -1.57 -2.24; Ir 0.00 3.14 -2.24; Ir 0.00 0.00 4.40; Ir 4.08 -0.78 2.19; Ir -4.08 -0.78 2.19; Ir 0.00 -4.71 -0.04; Ir 4.08 2.36 -0.04; Ir 4.08 -2.35 -0.04; Ir -1.36 -3.92 -2.24; Ir 2.72 3.14 -2.24; Ir 1.36 -3.92 -2.24; Ir 4.08 0.79 -2.24; Ir -4.08 0.79 -2.24; Ir 1.36 -0.78 -4.47; Ir -1.36 -0.78 -4.47; Ir 0.00 1.57 -4.47; Ir 2.72 0.01 4.42; Ir 1.35 -2.36 4.42; Ir -1.37 2.35 4.42; Ir -1.36 -2.36 4.42; Ir -2.72 0.01 4.42; Ir 1.36 2.35 4.42; Ir 5.44 0.00 -0.04; Ir -5.44 0.00 -0.04; Ir 0.00 -3.15 -4.49; Ir 2.73 1.58 -4.49; Ir -2.73 1.58 -4.49; Ir -5.44 1.57 2.19; Ir 5.44 1.57 2.19; Ir 5.43 -1.57 -2.24; Ir 2.71 -3.14 -4.47; Ir 4.07 -0.78 -4.47; Ir -2.72 -3.14 -4.47; Ir 1.36 3.92 -4.47; Ir -4.08 -0.78 -4.47; Ir -1.36 3.92 -4.47; Ir 4.08 -2.35 4.42; Ir -4.08 -2.35 4.42; Ir 0.00 4.71 4.42; Ir 0.00 0.00 -6.69; Ir 0.00 -1.57 6.63; Ir 1.36 0.79 6.63; Ir -1.36 0.79 6.63; Ir 5.44 0.00 4.42; Ir -5.44 0.00 4.42; Ir 6.80 -0.78 2.19; Ir -6.80 -0.78 2.19; Ir 1.36 -2.35 -6.70; Ir 2.72 0.00 -6.70; Ir -1.36 -2.35 -6.70; Ir 1.36 2.36 -6.70; Ir -2.72 0.00 -6.70; Ir -1.36 2.36 -6.70; Ir 2.72 -1.57 6.63; Ir -2.72 -1.57 6.63; Ir 0.00 3.14 6.63; Ir 4.08 0.79 6.63; Ir 1.36 -3.92 6.63; Ir -4.08 0.79 6.63; Ir 0.00 -4.71 -6.69; Ir 4.07 2.36 -6.69; Ir 4.08 -2.35 -6.69; Ir 5.44 0.00 -6.69; Ir -5.44 0.00 -6.69; Ir 5.43 -1.57 6.63; Ir -5.44 -1.57 6.63; Ir -1.36 -0.78 8.85; Ir 0.00 1.57 8.85; Ir 1.36 -0.78 8.85; Ir 0.00 -1.57 -8.90; Ir 1.36 0.79 -8.90; Ir -1.36 0.79 -8.90; Ir 0.00 -3.14 8.85; Ir 2.72 1.57 8.85; Ir -2.72 1.57 8.85; Ir 2.72 -1.57 -8.90; Ir -2.72 -1.57 -8.90; Ir 0.00 3.14 -8.90; Ir 6.80 0.79 6.63; Ir 2.72 -3.14 8.85; Ir 4.08 -0.78 8.85; Ir -4.08 -0.78 8.85; Ir 1.36 -3.92 -8.90; Ir 4.08 0.79 -8.90; Ir -4.08 0.79 -8.90; Ir 5.44 1.57 8.85; Ir 5.43 -1.57 -8.90; Ir -5.44 -1.57 -8.90; Ir 0.00 0.00 11.08; Ir 6.80 -0.78 8.85; Ir -6.80 -0.78 8.85; Ir 6.80 0.79 -8.90; Ir 1.36 -0.78 -11.13; Ir -1.36 -0.78 -11.13; Ir 0.00 1.57 -11.13; Ir 1.36 -2.35 11.08; Ir 2.72 0.00 11.08; Ir -1.36 -2.35 11.08; Ir 1.36 2.36 11.08; Ir -2.72 0.00 11.08; Ir -1.36 2.35 11.08; Ir 0.00 -3.14 -11.13; Ir 2.72 1.57 -11.13; Ir -2.72 1.57 -11.13; Ir 4.08 -0.78 -11.13; Ir 2.72 -3.14 -11.13; Ir -2.72 -3.14 -11.13; Ir 1.36 3.93 -11.13; Ir -4.08 -0.78 -11.13; Ir 4.08 -2.35 11.08; Ir 0.00 -4.71 11.08; Ir 4.08 2.36 11.08; Ir 5.44 0.00 11.08; Ir -5.44 0.00 11.08; Ir 6.79 -0.78 -11.13; Ir 0.00 -1.57 13.29; Ir 1.36 0.79 13.29; Ir -1.36 0.79 13.29; Ir 2.72 -1.57 13.28; Ir 0.00 3.14 13.28; Ir -2.72 -1.57 13.28; Ir 1.36 -3.92 13.28; Ir 4.08 0.79 13.28; Ir -4.08 0.79 13.28; Ir 5.43 -1.57 13.28; Ir -5.44 -1.57 13.28; Ir 6.79 0.79 13.28"}, "run_times": ["relaxations with the learned potential PET-MAD, which propose the guest's sites, 3 runs (108 to 144 atoms): 122 to 218 s each on 16 vCPUs (AMD EPYC, Intel Xeon).", "r²SCAN relaxation, 4 runs (108 to 109 atoms): 135 to 568 s each on 8 vCPUs (AMD EPYC).", "r²SCAN single point, with a search for lower electronic states, in the DFT code, 4 runs (108 to 144 atoms): 302 to 1,746 s each on 16 vCPUs (AMD EPYC).", "r²SCAN single point, with a search for lower electronic states, in the DFT code, 2 runs (108 to 144 atoms): 42 to 113 s each on one H200.", "PBEsol stresses of the perfect crystal, for its lattice, in the DFT code (1 atoms): 5 s on 16 vCPUs (AMD EPYC).", "PBEsol single point, with a search for lower electronic states, in the DFT code, 2 runs (108 atoms): 139 to 231 s each on 8 vCPUs (AMD EPYC).", "RPBE stresses of the perfect crystal, for its lattice, in the DFT code (1 atoms): 5 s on 16 vCPUs (AMD EPYC).", "RPBE single point, with a search for lower electronic states, in the DFT code, 2 runs (108 atoms): 145 to 253 s each on 8 vCPUs (AMD EPYC).", "r²SCAN relaxation, 8 runs (144 atoms): 202 to 781 s each on 16 vCPUs (AMD EPYC, Intel Xeon, Intel Xeon 6975P-C).", "PBEsol single point, with a search for lower electronic states, in the DFT code (144 atoms): 1,432 s on 16 vCPUs (Intel Xeon).", "PBEsol single point, with a search for lower electronic states, in the DFT code, 2 runs (144 atoms): 25 to 39 s each on one H200.", "RPBE single point, with a search for lower electronic states, in the DFT code (144 atoms): 960 s on 16 vCPUs (Intel Xeon).", "RPBE single point, with a search for lower electronic states, in the DFT code, 2 runs (144 atoms): 25 to 37 s each on one H200.", "r²SCAN single point, with a search for lower electronic states, in the DFT code, in which at least one calculation stopped for want of memory: 212 s on 16 vCPUs (Intel Xeon).", "r²SCAN single point, with a search for lower electronic states, in the DFT code (144 atoms): 1,224 s on 32 vCPUs (AMD EPYC).", "PBEsol single point, with a search for lower electronic states, in the DFT code (144 atoms): 34 s on one H100.", "RPBE single point, with a search for lower electronic states, in the DFT code (144 atoms): 40 s on one H100."]}